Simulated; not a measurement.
{"material": "R-3m Bi(01-12) on R-3m ScAlCO(01-12)", "family": "metals on semiconductors and insulators", "design": {"substrate": "ScAlCO", "film": "Bi", "fit": 1}, "method": "One abrupt interface between two stoichiometric slabs in vacuum, at 0 K, with the film strained to the substrate. Indices are on the axes of each space group's standard setting. Each crystal was relaxed beforehand in r²SCAN+rVV10 in VASP. The learned potential PET-MAD ranked its faces and endings, and with D3 chose the arrangement, and but for magnetic metals and some other magnets set the film's thinning and inner displacements and each slab's far face, which DFT holds as they are. r²SCAN+rVV10 in our DFT code (PAW, 480 eV, dipole correction) relaxed up to 6 Å on each side of the interface, and the same atoms of each slab alone, for up to three pairs of endings. The values are those of the pair with the highest work of separation less the cost of its two cuts, which is the potential's less what the bare slabs gain in DFT. Band edges are those of the unstrained bulk crystals in HSE06, plus any spin–orbit shift from r²SCAN in VASP, lined up by the atoms' potentials in each slab's middle, and followed to the interface along any field there.", "check_against_measurements": {"summary": "The barriers were compared with published measurements on 249 pairs, whatever face was measured and with a pair's two barriers related by its measured gap, and were 0.45 eV off for electrons and 0.53 for holes (root mean square), with the largest misses on wide gaps. Their differences between two substrates under one metal beat predicting none, though for electrons only narrowly without the gaps of over 5 eV, but those between two metals on one substrate didn't: they were 0.44 eV off against 0.38, though 70% of those measured at 0.2 eV or more had the right sign. The works were compared with those of 62 pairs, mostly from liquid drops on ceramics or glass and then raised by 28% (the median by which the solid metals' calculated surface energies exceed their liquids' measured surface tensions), and were 0.76 J/m² too high on average, most of all on nitrides, SiC and diamond, and their differences were worse than predicting none (1.04 against 0.54 J/m²). The dipole is unchecked. Where two metals' barriers were calculated to differ by 0.65 eV or more, the measured difference was typically a third of that, so a ranking of metals is the calculation's, and may not hold in real contacts. The 25 electron barriers that were calculated at 0.6 eV or less, with 1.5 eV or more for holes, were 0.5 eV too low on average. About a fifth of the library was added after this comparison: most of its magnets, ordered alloys and semimetals, every crystal of over 24 atoms, and those with Pr, Nd or a noble gas. Eleven electron barriers with those metals, seven of them Cr's, were then 0.77 eV off, or 0.43 without Cr on BN, which was 2.2 eV too low. Three more were stopped unfinished.", "properties": {"electron barrier": {"bar": "missed, with an error in a change of substrate of 0.63 eV, against a bar of 0.40 and 1.31 for predicting no change", "least_change_taken_as_resolved": "0.65 eV"}, "hole barrier": {"bar": "missed, with an error in a change of substrate of 0.80 eV, against a bar of 0.40 and 1.71 for predicting no change", "least_change_taken_as_resolved": "0.8 eV"}}, "failed": {"a barrier's change between two metals on one substrate": "an error of 0.44 eV, against a bar of 0.40 and 0.38 for predicting no change", "work of separation": "an error in a change of 1.04 J/m², against a bar of 0.45 and 0.54 for predicting no change"}}, "known_limit": "Against measurements of liquid metals on crystals with a gap, this method's works of separation did worse than predicting no change. They are those of ideal, clean faces, and can be many times the measured ones, above all on diamond, SiC and nitrides. Our DFT code often warns that a k-mesh, which is shifted off Γ, lacks the crystal's symmetry. For 107 bulk crystals with that warning, the HSE06 gaps were within 0.1 eV of VASP's. Its effect on the slabs is untested.", "warnings": ["So thin a slab of Bi(01-12) tends to pair its four planes into two bilayers, and then lacks the bulk's interior.", "Nothing tests how far the two crystals would react in time, or whether this interface could be grown. Other faces, endings or oxygen contents can give very different values."], "caution": "Some of these results are doubtful; see the notes after them.", "substrate": {"formula": "ScAlCO", "space_group": "R-3m", "lattice_lengths_A": [3.268, 3.268, 30.049], "face": "(01-12)", "cells_in_the_ending": 1, "outer_planes_before_relaxing": "Al, O at 0.3 Å, C at 0.8 Å, Sc₂ at 1.5 Å (the cut goes through a plane of Al₂O, and leaves it partly filled, with Al)", "on_the_relaxed_bare_face": "each element's outermost atom lies at a depth of 0.0 Å for Al, 0.1 Å for O, 0.4 Å for C and 1.1 Å for Sc", "hse06_gap_eV": 1.17, "r2scan_rvv10_gap_without_spin_orbit_coupling_eV": 0.6, "spin_orbit_coupling_included": false, "bare_ionisation_energy_eV": 3.65, "bare_electron_affinity_eV": 2.48}, "film": {"formula": "Bi", "space_group": "R-3m", "lattice_lengths_A": [4.524, 4.524, 12.052], "face": "(01-12)", "cells_in_the_ending": 1, "outer_planes_before_relaxing": "Bi₂, Bi₂ at 3.4 Å", "note": "The lattice lengths are the unstrained crystal's, and the bare levels the strained film's.", "bare_work_function_eV": 4.06}, "fit": "3 cells of Bi(01-12) on 2 of ScAlCO(01-12), with [20-2-1] along [2-1-10], in 66.6 Å² and 152 atoms; the film is strained by +4.8% and −2.2% in the plane and −0.1% along its normal", "values": {"electron_barrier_eV": 0.54, "hole_barrier_eV": 0.62, "work_of_separation_J_per_m2": 0.7, "shortest_distance_across_A": 2.36, "interface_dipole_eV": 1.04}, "standard_errors": {}, "definitions": {"electron_barrier_eV": "The substrate's conduction edge less the Fermi level.", "hole_barrier_eV": "The Fermi level less the substrate's valence edge.", "work_of_separation_J_per_m2": "The energy to part the interface into two relaxed slabs, with the film still strained.", "shortest_distance_across_A": "The shortest distance between an atom of the substrate and one of the film.", "interface_dipole_eV": "How far joining raises the film's levels against the substrate's, from where a common vacuum level puts them."}, "search": ["the learned potential PET-MAD, with D3's dispersion, relaxed 32 placings, and has a work of separation of 0.79 J/m² for this one", "ScAlCO ends, before relaxing and in one cell of its face, in Al, O at 0.3 Å, C at 0.8 Å, Sc₂ at 1.5 Å (the cut goes through a plane of Al₂O, and leaves it partly filled, with Al)", "Bi ends, before relaxing and in one cell of its face, in Bi₂, Bi₂ at 3.4 Å"], "other_endings": [], "bonding": "shortest distance across 2.36 Å (Bi–C, the film's atom first); contacts within 1.17 times their covalent radii and 0.7 Å of both atoms' shortest: Bi–C 3.0 per nm² at 2.36–2.37 Å, Bi–Al 1.5 per nm² at 3.10 Å", "structure": {"cell_A": [[-6.537, 0.0, 0.0], [-3.268, -10.192, 0.0], [0.0, 0.0, 48.0]], "symbols": "Al O C Sc Sc C O Al Al O C Sc Sc C O Al Al O C Sc Sc C O Al Al O C Sc Sc C O Al Al O C Sc Sc C O Al Al O C Sc Sc C O Al Al O C Sc Sc C O Al Al O C Sc Sc C O Al Al O C Sc Sc C O Al Al O C Sc Sc C O Al Al O C Sc Sc C O Al Al O C Sc Sc C O Al Al O C Sc Sc C O Al Al O C Sc Sc C O Al Al O C Sc Sc C O Al Al O C Sc Sc C O Al Bi Bi Bi Bi Bi Bi Bi Bi Bi Bi Bi Bi Bi Bi Bi Bi Bi Bi Bi Bi Bi Bi Bi Bi", "substrate_atoms": 128, "positions_from_the_learned_potential_A": [[-6.54, -1.1, 7.31], [-6.54, -2.88, 7.4], [-4.9, -0.23, 7.76], [-4.9, -3.59, 8.45], [-6.54, -8.67, 8.44], [-4.9, -7.25, 9.09], [-6.54, -4.49, 9.53], [-4.9, -0.52, 9.79], [-6.54, -6.31, 9.82], [-4.9, -2.35, 10.1], [-6.54, -9.85, 10.53], [-6.54, -3.21, 11.22], [-4.9, -8.21, 11.21], [-6.54, -6.61, 11.86], [-4.9, -3.95, 12.33], [-6.54, -0.01, 12.53], [-4.9, -5.75, 12.65], [-6.54, -1.81, 12.87], [-4.9, -9.33, 13.32], [-4.9, -2.62, 13.98], [-6.54, -7.72, 13.98], [-4.9, -6.1, 14.64], [-6.54, -3.43, 15.09], [-4.9, -9.68, 15.31], [-6.54, -5.23, 15.43], [-4.9, -1.29, 15.65], [-6.54, -8.8, 16.1], [-6.54, -2.1, 16.76], [-4.9, -7.19, 16.76], [-6.54, -5.58, 17.42], [-4.9, -2.9, 17.87], [-6.54, -9.16, 18.09], [-4.9, -4.7, 18.21], [-6.54, -0.76, 18.43], [-4.9, -8.28, 18.89], [-4.9, -1.57, 19.54], [-6.54, -6.67, 19.54], [-4.9, -5.06, 20.2], [-6.54, -2.38, 20.65], [-4.9, -8.63, 20.87], [-3.27, -4.18, 20.99], [-4.9, -0.24, 21.21], [-6.54, -7.76, 21.67], [-6.54, -1.05, 22.32], [-4.9, -6.14, 22.32], [-3.27, -4.53, 22.98], [-4.9, -1.86, 23.44], [-6.54, -8.1, 23.64], [-4.9, -3.66, 23.77], [-3.27, -9.9, 23.96], [-4.9, -7.22, 24.43], [-4.9, -0.49, 25.07], [-6.54, -5.62, 25.09], [-4.9, -4.04, 25.78], [-6.54, -1.34, 26.15], [-4.9, -7.59, 26.4], [-3.27, -3.14, 26.52], [-4.9, -9.37, 26.7], [-6.54, -6.67, 27.21], [-3.27, -0.07, 27.86], [-4.9, -5.1, 27.89], [-3.27, -3.51, 28.52], [-4.89, -0.86, 28.75], [-4.9, -2.6, 29.17], [-3.27, -1.1, 7.31], [-3.27, -2.88, 7.4], [-1.63, -0.23, 7.76], [-1.63, -3.59, 8.45], [-3.27, -8.67, 8.44], [-8.17, -7.25, 9.09], [-3.27, -4.49, 9.53], [-1.63, -0.52, 9.79], [-3.27, -6.31, 9.82], [-1.64, -2.35, 10.1], [-3.27, -9.85, 10.53], [-3.27, -3.21, 11.22], [-8.17, -8.21, 11.21], [-3.27, -6.61, 11.86], [-1.63, -3.95, 12.33], [-3.27, -0.01, 12.53], [-8.17, -5.75, 12.65], [-3.27, -1.81, 12.87], [-8.17, -9.33, 13.32], [-1.63, -2.62, 13.98], [-3.27, -7.72, 13.98], [-8.17, -6.1, 14.64], [-3.27, -3.43, 15.09], [-8.17, -9.68, 15.31], [-3.27, -5.23, 15.43], [-1.63, -1.29, 15.65], [-3.27, -8.8, 16.1], [-3.27, -2.1, 16.76], [-8.17, -7.19, 16.76], [-3.27, -5.58, 17.42], [-1.63, -2.9, 17.87], [-3.27, -9.16, 18.09], [-1.63, -4.7, 18.21], [-3.27, -0.76, 18.43], [-8.17, -8.28, 18.89], [-1.63, -1.57, 19.54], [-3.27, -6.67, 19.54], [-1.63, -5.06, 20.2], [-3.27, -2.38, 20.65], [-8.17, -8.63, 20.87], [-6.54, -4.18, 20.99], [-1.63, -0.24, 21.21], [-3.27, -7.76, 21.67], [-3.27, -1.05, 22.32], [-8.17, -6.14, 22.32], [-6.54, -4.53, 22.98], [-1.63, -1.86, 23.44], [-3.27, -8.1, 23.64], [-1.64, -3.66, 23.77], [-6.54, -9.9, 23.96], [-8.17, -7.22, 24.43], [-1.63, -0.48, 25.07], [-3.27, -5.62, 25.09], [-1.63, -4.04, 25.78], [-3.27, -1.34, 26.16], [-8.17, -7.59, 26.4], [-6.54, -3.14, 26.52], [-8.17, -9.37, 26.7], [-3.27, -6.67, 27.2], [-6.54, -0.09, 27.86], [-1.64, -5.1, 27.89], [-6.54, -3.49, 28.53], [-1.64, -0.86, 28.76], [-1.65, -2.6, 29.17], [-6.59, -2.49, 40.69], [-6.41, -6.25, 40.68], [-6.55, -5.97, 37.64], [-6.37, -2.89, 37.64], [-3.31, -6.47, 34.04], [-6.38, -6.57, 34.11], [-6.53, -5.04, 31.39], [-6.47, -1.39, 31.67], [-3.32, -5.89, 40.69], [-3.14, -9.65, 40.68], [-3.28, -9.36, 37.64], [-3.11, -6.29, 37.64], [-6.55, -9.69, 34.25], [-9.6, -9.87, 34.29], [-3.27, -7.56, 29.4], [-3.22, -5.0, 31.29], [-6.59, -9.28, 40.69], [-3.14, -2.85, 40.68], [-3.28, -2.57, 37.64], [-6.37, -9.69, 37.64], [-6.5, -2.95, 34.3], [-3.11, -3.27, 34.37], [-3.19, -1.57, 31.79], [-6.52, -7.53, 29.42]], "relaxed_positions_A": [[-6.54, -1.1, 7.31], [-6.54, -2.88, 7.4], [-4.9, -0.23, 7.76], [-4.9, -3.59, 8.45], [-6.54, -8.67, 8.44], [-4.9, -7.25, 9.09], [-6.54, -4.49, 9.53], [-4.9, -0.52, 9.79], [-6.54, -6.31, 9.82], [-4.9, -2.35, 10.1], [-6.54, -9.85, 10.53], [-6.54, -3.21, 11.22], [-4.9, -8.21, 11.21], [-6.54, -6.61, 11.86], [-4.9, -3.95, 12.33], [-6.54, -0.01, 12.53], [-4.9, -5.75, 12.65], [-6.54, -1.81, 12.87], [-4.9, -9.33, 13.32], [-4.9, -2.62, 13.98], [-6.54, -7.72, 13.98], [-4.9, -6.1, 14.64], [-6.54, -3.43, 15.09], [-4.9, -9.68, 15.31], [-6.54, -5.23, 15.43], [-4.9, -1.29, 15.65], [-6.54, -8.8, 16.1], [-6.54, -2.1, 16.76], [-4.9, -7.19, 16.76], [-6.54, -5.58, 17.42], [-4.9, -2.9, 17.87], [-6.54, -9.16, 18.09], [-4.9, -4.7, 18.21], [-6.54, -0.76, 18.43], [-4.9, -8.28, 18.89], [-4.9, -1.57, 19.54], [-6.54, -6.67, 19.54], [-4.9, -5.06, 20.2], [-6.54, -2.38, 20.65], [-4.9, -8.63, 20.87], [-3.27, -4.18, 20.99], [-4.9, -0.24, 21.21], [-6.54, -7.76, 21.67], [-6.54, -1.05, 22.32], [-4.9, -6.14, 22.32], [-3.27, -4.53, 22.98], [-4.9, -1.86, 23.44], [-6.54, -8.11, 23.64], [-4.9, -3.66, 23.77], [-3.27, -9.9, 23.96], [-4.91, -7.21, 24.44], [-4.9, -0.5, 25.1], [-6.54, -5.62, 25.09], [-4.91, -4.05, 25.77], [-6.54, -1.35, 26.15], [-4.9, -7.61, 26.41], [-3.27, -3.14, 26.52], [-4.9, -9.38, 26.7], [-6.54, -6.7, 27.23], [-3.27, -0.06, 27.87], [-4.9, -5.08, 27.9], [-3.28, -3.55, 28.52], [-4.88, -0.88, 28.75], [-4.89, -2.61, 29.23], [-3.27, -1.1, 7.31], [-3.27, -2.88, 7.4], [-1.63, -0.23, 7.76], [-1.63, -3.59, 8.45], [-3.27, -8.67, 8.44], [-8.17, -7.25, 9.09], [-3.27, -4.49, 9.53], [-1.63, -0.52, 9.79], [-3.27, -6.31, 9.82], [-1.64, -2.35, 10.1], [-3.27, -9.85, 10.53], [-3.27, -3.21, 11.22], [-8.17, -8.21, 11.21], [-3.27, -6.61, 11.86], [-1.63, -3.95, 12.33], [-3.27, -0.01, 12.53], [-8.17, -5.75, 12.65], [-3.27, -1.81, 12.87], [-8.17, -9.33, 13.32], [-1.63, -2.62, 13.98], [-3.27, -7.72, 13.98], [-8.17, -6.1, 14.64], [-3.27, -3.43, 15.09], [-8.17, -9.68, 15.31], [-3.27, -5.23, 15.43], [-1.63, -1.29, 15.65], [-3.27, -8.8, 16.1], [-3.27, -2.1, 16.76], [-8.17, -7.19, 16.76], [-3.27, -5.58, 17.42], [-1.63, -2.9, 17.87], [-3.27, -9.16, 18.09], [-1.63, -4.7, 18.21], [-3.27, -0.76, 18.43], [-8.17, -8.28, 18.89], [-1.63, -1.57, 19.54], [-3.27, -6.67, 19.54], [-1.63, -5.06, 20.2], [-3.27, -2.38, 20.65], [-8.17, -8.63, 20.87], [-6.54, -4.18, 20.99], [-1.63, -0.24, 21.21], [-3.27, -7.76, 21.67], [-3.27, -1.05, 22.32], [-8.17, -6.14, 22.32], [-6.54, -4.53, 22.98], [-1.63, -1.86, 23.44], [-3.27, -8.1, 23.65], [-1.64, -3.66, 23.77], [-6.54, -9.9, 23.97], [-8.17, -7.21, 24.44], [-1.63, -0.5, 25.1], [-3.27, -5.62, 25.1], [-1.64, -4.05, 25.77], [-3.27, -1.35, 26.16], [-8.17, -7.61, 26.41], [-6.54, -3.14, 26.52], [-8.17, -9.38, 26.7], [-3.27, -6.69, 27.2], [-6.54, -0.1, 27.89], [-1.64, -5.08, 27.9], [-6.55, -3.5, 28.53], [-1.65, -0.88, 28.76], [-1.66, -2.6, 29.22], [-6.49, -2.57, 40.85], [-6.31, -6.33, 40.84], [-6.45, -6.04, 37.8], [-6.27, -2.97, 37.79], [-3.24, -6.19, 34.23], [-6.39, -6.44, 34.2], [-6.48, -4.87, 31.38], [-6.44, -1.42, 31.72], [-3.22, -5.96, 40.85], [-3.04, -9.72, 40.84], [-3.18, -9.44, 37.8], [-3.0, -6.36, 37.79], [-6.44, -9.52, 34.39], [-9.5, -9.82, 34.45], [-3.27, -7.56, 29.39], [-3.18, -4.88, 31.4], [-6.49, -9.36, 40.85], [-3.04, -2.93, 40.84], [-3.18, -2.64, 37.8], [-6.27, -9.76, 37.79], [-6.41, -2.75, 34.43], [-3.11, -3.13, 34.5], [-3.16, -1.67, 31.77], [-6.53, -7.5, 29.45]], "largest_force_eV_per_A": 0.023}, "notes_on_the_results": {"warnings": ["ScAlCO's bare levels, and so the dipole, are those of its partly filled plane, and may be far from a real surface's. So may the line-up, where the crystals hardly bond.", "Bi has few states at its Fermi level, which its faces, strain or doping can therefore move, and it's calculated without spin–orbit coupling.", "The joined cell has rearranged, moving an atom of Bi in Bi by 2.9 Å, and another search could end elsewhere."]}, "run_times": ["structure search with the learned potential PET-MAD and D3 (152 atoms): 302 s on 16 vCPUs (AMD EPYC).", "r²SCAN+rVV10 potentials and edges of a bulk crystal in our DFT code (8 atoms): 5 s on 16 vCPUs (AMD EPYC).", "HSE06 band edges of a bulk crystal in our DFT code (8 atoms): 6 s on 16 vCPUs (AMD EPYC).", "r²SCAN+rVV10 relaxation of a slab in our DFT code, 3 runs (24 to 152 atoms): 38 to 753 s each on 16 vCPUs (AMD EPYC, Intel Xeon).", "r²SCAN+rVV10 single point of a slab in our DFT code, 2 runs (128 to 152 atoms): 195 to 495 s each on 60 vCPUs (Intel Xeon).", "r²SCAN+rVV10 single point of a slab in our DFT code (24 atoms): 89 s on 16 vCPUs (AMD EPYC)."]}